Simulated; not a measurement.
{"formula": "Pd6GeAs2", "space_group": "P-62m", "property": "Bader charges", "method": {"name": "r²SCAN, with Bader's analysis of the density", "program": "our DFT code", "known_error": "In our tests on over 100 crystals, our DFT code's and VASP's mean charges of an element differed by 0.01 e in the median, and by about 0.3 e at most, in perchlorates, where our DFT code's match a calculation with all the electrons."}, "notes": ["Sites are numbered by element in the order of the structure's list, and are given only where an element's atoms differ by 0.05 e or more.", "A Bader charge is not an oxidation state: in a salt it's usually smaller, and in an alloy it also counts how the atoms share the space.", "Our own script averages the atoms' charges, and gives any maximum of the density on a bond between two like atoms of a non-metal or metalloid to those atoms.", "Electrons between the atoms, as in an electride, count as an atom's unless the density has a maximum there."], "values": {"mean_charges_e": {"Pd": -0.1, "Ge": 0.47, "As": 0.05}, "charges_of_unlike_sites_e": {"Pd1": -0.03, "Pd2": -0.16}, "mean_basin_volumes_Å3": {"Pd": 15.9, "Ge": 12.2, "As": 15.4}}, "structure": {"cell": {"a": 6.679, "c": 3.581}, "sites": [["Pd", "3f", 0.391, 0, 0], ["Pd", "3g", 0.7349, 0, 0.5], ["Ge", "1a", 0, 0, 0], ["As", "2d", "1/3", "2/3", 0.5]], "relaxed_in": "r²SCAN", "starting_structure": "a guess, made by putting other elements into another crystal's structure, and relaxing or resizing it with learned potentials"}, "ground_state": {"method": "r²SCAN", "program": "our DFT code", "energy_above_hull_meV_per_atom": 0, "magnetic_order": "none"}, "run_times": {"this_property": ["Our DFT code, r²SCAN single point with Bader charges (9 atoms, 896 k-points): 43 s on 4 vCPUs (AMD EPYC)."]}}